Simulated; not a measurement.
{"material": "Fm-3m Pb(111) on R-3m RbLuO₂(0001)", "family": "metals on semiconductors and insulators", "design": {"substrate": "RbLuO2", "film": "Pb", "fit": 1}, "method": "One abrupt interface between two stoichiometric slabs in vacuum, at 0 K, with the film strained to the substrate. Indices are on the axes of each space group's standard setting. Each crystal was relaxed beforehand in r²SCAN+rVV10 in VASP. The learned potential PET-MAD ranked its faces and endings, and with D3 chose the arrangement, and but for magnetic metals and some other magnets set the film's thinning and inner displacements and each slab's far face, which DFT holds as they are. r²SCAN+rVV10 in our DFT code (PAW, 480 eV, dipole correction) relaxed up to 6 Å on each side of the interface, and the same atoms of each slab alone, for up to three pairs of endings. The values are those of the pair with the highest work of separation less the cost of its two cuts, which is the potential's less what the bare slabs gain in DFT. Band edges are those of the unstrained bulk crystals in HSE06, plus any spin–orbit shift from r²SCAN in VASP, lined up by the atoms' potentials in each slab's middle, and followed to the interface along any field there.", "check_against_measurements": {"summary": "The barriers were compared with published measurements on 249 pairs, whatever face was measured and with a pair's two barriers related by its measured gap, and were 0.45 eV off for electrons and 0.53 for holes (root mean square), with the largest misses on wide gaps. Their differences between two substrates under one metal beat predicting none, though for electrons only narrowly without the gaps of over 5 eV, but those between two metals on one substrate didn't: they were 0.44 eV off against 0.38, though 70% of those measured at 0.2 eV or more had the right sign. The works were compared with those of 62 pairs, mostly from liquid drops on ceramics or glass and then raised by 28% (the median by which the solid metals' calculated surface energies exceed their liquids' measured surface tensions), and were 0.76 J/m² too high on average, most of all on nitrides, SiC and diamond, and their differences were worse than predicting none (1.04 against 0.54 J/m²). The dipole is unchecked. Where two metals' barriers were calculated to differ by 0.65 eV or more, the measured difference was typically a third of that, so a ranking of metals is the calculation's, and may not hold in real contacts. The 25 electron barriers that were calculated at 0.6 eV or less, with 1.5 eV or more for holes, were 0.5 eV too low on average. About a fifth of the library was added after this comparison: most of its magnets, ordered alloys and semimetals, every crystal of over 24 atoms, and those with Pr, Nd or a noble gas. Eleven electron barriers with those metals, seven of them Cr's, were then 0.77 eV off, or 0.43 without Cr on BN, which was 2.2 eV too low. Three more were stopped unfinished.", "properties": {"electron barrier": {"bar": "missed, with an error in a change of substrate of 0.63 eV, against a bar of 0.40 and 1.31 for predicting no change", "least_change_taken_as_resolved": "0.65 eV"}, "hole barrier": {"bar": "missed, with an error in a change of substrate of 0.80 eV, against a bar of 0.40 and 1.71 for predicting no change", "least_change_taken_as_resolved": "0.8 eV"}}, "failed": {"a barrier's change between two metals on one substrate": "an error of 0.44 eV, against a bar of 0.40 and 0.38 for predicting no change", "work of separation": "an error in a change of 1.04 J/m², against a bar of 0.45 and 0.54 for predicting no change"}}, "known_limit": "Against measurements of liquid metals on crystals with a gap, this method's works of separation did worse than predicting no change. They are those of ideal, clean faces, and can be many times the measured ones, above all on diamond, SiC and nitrides. Where our DFT code holds a lanthanide's 4f shell in the core, it uses pslibrary's PAW files with an added f projector. That projector was set by agreement with VASP, so a repeat in VASP isn't wholly independent.", "warnings": ["The 4f electrons of Lu are held in the core, as for a trivalent atom, by pslibrary's PAW files with an added f projector that was set by agreement with VASP.", "Nothing tests how far the two crystals would react in time, or whether this interface could be grown. Other faces, endings or oxygen contents can give very different values."], "caution": "Some of these results are doubtful; see the notes after them.", "substrate": {"formula": "RbLuO2", "space_group": "R-3m", "lattice_lengths_A": [3.366, 3.366, 19.334], "face": "(0001)", "cells_in_the_ending": 2, "outer_planes_before_relaxing": "Rb, O₂ at 2.1 Å", "on_the_relaxed_bare_face": "each element's outermost atom lies at a depth of 0.0 Å for Rb, 1.8 Å for O and 2.9 Å for Lu", "hse06_gap_eV": 5.17, "r2scan_rvv10_gap_without_spin_orbit_coupling_eV": 4.17, "spin_orbit_coupling_included": true, "bare_ionisation_energy_eV": 2.18, "bare_electron_affinity_eV": -2.99}, "film": {"formula": "Pb", "space_group": "Fm-3m", "lattice_lengths_A": [4.963, 4.963, 4.963], "face": "(111)", "cells_in_the_ending": 1, "outer_planes_before_relaxing": "Pb, Pb at 2.9 Å", "note": "The lattice lengths are the unstrained crystal's, and the bare levels the strained film's.", "bare_work_function_eV": 3.88}, "fit": "2 cells of Pb(111) on 2 of RbLuO₂(0001), with [10-1] along [11-20], in 19.6 Å² and 34 atoms; the film is strained by −4.1% and −4.1% in the plane and +4.5% along its normal", "values": {"electron_barrier_eV": 4.42, "hole_barrier_eV": 0.75, "work_of_separation_J_per_m2": 0.32, "shortest_distance_across_A": 4.09, "interface_dipole_eV": 2.45}, "standard_errors": {}, "definitions": {"electron_barrier_eV": "The substrate's conduction edge less the Fermi level.", "hole_barrier_eV": "The Fermi level less the substrate's valence edge.", "work_of_separation_J_per_m2": "The energy to part the interface into two relaxed slabs, with the film still strained.", "shortest_distance_across_A": "The shortest distance between an atom of the substrate and one of the film.", "interface_dipole_eV": "How far joining raises the film's levels against the substrate's, from where a common vacuum level puts them."}, "search": ["the learned potential PET-MAD, with D3's dispersion, relaxed 32 placings, and has a work of separation of 0.56 J/m² for this one", "RbLuO₂(0001) is made neutral by a partly filled outer plane, and ends, before relaxing and in 2 cells of its face, in Rb, O₂ at 2.1 Å"], "other_endings": [], "bonding": "shortest distance across 4.09 Å (Pb–Rb, the film's atom first); contacts within 1.17 times their covalent radii and 0.7 Å of both atoms' shortest: Pb–Rb 15.3 per nm² at 4.09–4.20 Å", "structure": {"cell_A": [[-1.683, 2.915, 0.0], [-5.05, -2.915, 0.0], [0.0, 0.0, 48.0]], "symbols": "Rb O O Lu Lu O O Rb Rb O O Lu Lu O O Rb Rb O O Lu Lu O O Rb Pb Pb Pb Pb Pb Pb Pb Pb Pb Pb", "substrate_atoms": 24, "positions_from_the_learned_potential_A": [[-3.46, -0.06, 6.83], [-5.01, -0.95, 8.79], [-1.74, -1.0, 8.71], [-1.67, 0.98, 9.79], [-3.38, -1.95, 9.89], [-3.35, 0.01, 11.02], [-0.03, -0.01, 10.98], [-1.68, -0.97, 13.07], [-5.05, -0.97, 13.07], [-3.37, -1.94, 15.18], [-1.68, 0.97, 15.18], [-5.05, -2.92, 16.29], [-3.37, 0.0, 16.29], [-1.68, -0.97, 17.4], [-5.05, -0.97, 17.4], [-1.68, 0.97, 19.51], [-3.37, -1.94, 19.51], [-3.38, -0.01, 21.52], [-5.03, -2.9, 21.56], [-5.06, -0.98, 22.78], [-3.36, 1.95, 22.67], [-1.72, 0.95, 23.75], [-5.0, 1.0, 23.82], [-3.26, 0.05, 25.78], [-6.38, 0.07, 41.17], [-4.69, 1.05, 38.26], [-4.69, -0.9, 35.22], [-6.42, 0.1, 32.17], [-4.73, 1.07, 29.34], [-3.02, 0.07, 41.17], [-1.32, 1.05, 38.26], [-3.01, 2.01, 35.22], [-3.05, 0.1, 32.17], [-1.34, 1.08, 29.27]], "relaxed_positions_A": [[-3.46, -0.06, 6.83], [-5.01, -0.95, 8.79], [-1.74, -1.0, 8.71], [-1.67, 0.98, 9.79], [-3.38, -1.95, 9.89], [-3.35, 0.01, 11.02], [-0.03, -0.01, 10.98], [-1.68, -0.97, 13.07], [-5.05, -0.97, 13.07], [-3.37, -1.94, 15.18], [-1.68, 0.97, 15.18], [-5.05, -2.92, 16.29], [-3.37, 0.0, 16.29], [-1.68, -0.97, 17.4], [-5.05, -0.97, 17.4], [-1.68, 0.97, 19.51], [-3.37, -1.94, 19.51], [-3.39, -0.01, 21.58], [-5.02, -2.9, 21.63], [-5.06, -0.98, 22.79], [-3.36, 1.95, 22.67], [-1.73, 0.94, 23.75], [-5.0, 1.0, 23.84], [-3.27, 0.05, 25.73], [-6.42, 0.09, 41.09], [-4.72, 1.06, 38.17], [-4.72, -0.89, 35.14], [-6.4, 0.1, 32.12], [-4.72, 1.07, 29.41], [-3.05, 0.09, 41.09], [-1.36, 1.06, 38.17], [-3.04, 2.03, 35.14], [-3.02, 0.1, 32.15], [-1.35, 1.07, 29.32]], "largest_force_eV_per_A": 0.006}, "notes_on_the_results": {"warnings": ["Alone, the slab of RbLuO₂ carries a field, by which its bare levels were moved 0.13 eV.", "Alone, the slab of RbLuO₂ has states deep in its gap, as a face that isn't fully reconstructed does. Its bare levels, the dipole and the work may therefore be far from a real surface's, and so may the line-up where the crystals hardly bond."]}, "run_times": ["structure search with the learned potential PET-MAD and D3 (34 atoms): 88 s on 16 vCPUs (Intel Xeon).", "r²SCAN+rVV10 potentials and edges of a bulk crystal in our DFT code (4 atoms): 2 s on 16 vCPUs (AMD EPYC).", "HSE06 band edges of a bulk crystal in our DFT code (4 atoms): 14 s on 16 vCPUs (AMD EPYC).", "r²SCAN+rVV10 relaxation of a slab in our DFT code, 2 runs (24 to 34 atoms): 101 to 765 s each on 16 vCPUs (AMD EPYC).", "r²SCAN+rVV10 single point of a slab in our DFT code, 2 runs (24 to 34 atoms): 62 to 264 s each on 16 vCPUs (AMD EPYC).", "r²SCAN+rVV10 relaxation of a slab in our DFT code (10 atoms): 29 s on 16 vCPUs (AMD EPYC).", "r²SCAN+rVV10 single point of a slab in our DFT code (10 atoms): 12 s on 16 vCPUs (AMD EPYC)."]}